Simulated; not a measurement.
{"formula": "Fr2EuF4", "space_group": "I4/mmm", "property": "Bader charges", "method": {"name": "r²SCAN, with Bader's analysis of the density", "program": "our DFT code", "known_error": "In our tests on over 100 crystals, our DFT code's and VASP's mean charges of an element differed by 0.01 e in the median, and by about 0.3 e at most, in perchlorates, where our DFT code's match a calculation with all the electrons."}, "notes": ["A Bader charge is not an oxidation state: in a salt it's usually smaller, and in an alloy it also counts how the atoms share the space.", "Our own script averages the atoms' charges, and gives any maximum of the density on a bond between two like atoms of a non-metal or metalloid to those atoms.", "Electrons between the atoms, as in an electride, count as an atom's unless the density has a maximum there.", "The values leave out spin–orbit coupling.", "The remaining notes are on the crystal's structure and ground state.", "Nearly all the compounds of Fr from which the hull is built are copies of like elements' compounds, so a missing competing phase is likelier than usual.", "r²SCAN can make the volume of a compound of divalent Eu 5% too small.", "r²SCAN can choose the wrong magnetic order in a metal."], "caution": "The crystal's structure or ground state is in some doubt; see the notes after the results.", "structure": {"cell": {"a": 4.767, "c": 15.355}, "sites": [["Fr", "4e", 0, 0, 0.35], ["Eu", "2a", 0, 0, 0], ["F", "4c", 0, 0.5, 0], ["F", "4e", 0, 0, 0.1559]], "relaxed_in": "r²SCAN", "starting_structure": "a guess, made by putting other elements into another crystal's structure, with its cell estimated from like compounds, by learned potentials and a fit to DFT's volumes"}, "values": {"mean_charges_e": {"Fr": 0.89, "Eu": 1.71, "F": -0.87}, "mean_basin_volumes_Å3": {"Fr": 42.2, "Eu": 18.0, "F": 17.8}}, "ground_state": {"method": "r²SCAN", "program": "our DFT code", "energy_above_hull_meV_per_atom": 2, "magnetic_order": "ferromagnetic", "kind_of_order_is_decided_in_this_method": false}, "notes_on_the_results": {"notes": ["The remaining notes are on the crystal's structure and ground state.", "The magnetic order is undecided, since the lowest states are too close to rank with confidence.", "r²SCAN puts europium's filled 4f states too high, which often closes a gap, and then makes its magnetic order unreliable. In that functional the crystal's electrons nearly fill whole bands, so the real one may well be a semiconductor.", "Spin–orbit coupling takes the ground state's density of states at the Fermi level from 0.40 to 0.00 per eV per atom."]}, "run_times": {"this_property": ["Our DFT code, r²SCAN single point with Bader charges (7 atoms, 576 k-points, spin-polarised): 2.5 min on 4 vCPUs (Intel Xeon)."]}}